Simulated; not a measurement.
{"formula": "BaSn4(PO4)6", "space_group": "R-3", "property": "orbital make-up of the electronic states", "method": {"name": "r²SCAN, with Löwdin's projections of the states", "program": "our DFT code", "known_error": "In our tests on 61 crystals, our DFT code and VASP agreed within 0.05 eV on a centre and 1 point on a share nine times in ten, but another choice of orbitals often changes a share by 10 to 60% of itself, and typically moves a centre by 0.1 eV, or by 0.3 for an early metal's d and 0.7 for a metal's p."}, "notes": ["Our DFT code projects the states on free atoms' orbitals, made orthogonal by Löwdin's method, and our own script averages over energy, so counts and shares are approximate.", "A shell's centre is the mean energy of the middle 80% of its filled states, over all its element's atoms, and its marks are the means around their 10% and 90% points. Its count includes its share of the bonds, so a formally empty shell has one too.", "What a shell has below the lowest energy that is counted, as in the 2s bands of N, O and F, is left out, so its count can be short.", "Energies are from the valence-band top, and states are counted down to −12 eV, or −17 for Ba 5p and Sn 5s. A shell may have gaps between its marks, so its centre is a mean and needn't be a level. Weight in a distant band can pull a mark far out, and the centre too.", "The shares of the highest filled and the lowest empty state are means over any states that are degenerate with them. Those within 0.3 eV can differ, since a flatter band nearby can outweigh that state.", "The rest of the states lies in shells that aren't named, such as most elements' outer s, or in no orbital, as between the atoms. At the lowest empty state it is so large that the named shells are a poor description. Most metals' empty p shells aren't projected on, so their neighbours' counts and shares take in part of that weight.", "The empty d shell of Ba is projected on for the shares, and not for the counts.", "The d shell of Ba is wide enough to take in part of the neighbours' states, so its weight in the filled states can be too high.", "These states are calculated without spin–orbit coupling, which would split Ba 5p and Sn 5p.", "The remaining notes are on the crystal's structure and ground state.", "The gap in r²SCAN is typically 20 to 30% too narrow, by our tests."], "values": {"filled_shells": {"Ba 5p": {"electrons_per_atom": 5.9, "centre_eV": -9.94, "lower_mark_eV": -10.2, "upper_mark_eV": -8.0}, "Sn 5s": {"electrons_per_atom": 0.6, "centre_eV": -8.12, "lower_mark_eV": -9.7, "upper_mark_eV": -3.8}, "Sn 5p": {"electrons_per_atom": 0.9, "centre_eV": -5.53, "lower_mark_eV": -8.1, "upper_mark_eV": -2.2}, "P 3p": {"electrons_per_atom": 1.0, "centre_eV": -4.88, "lower_mark_eV": -6.9, "upper_mark_eV": -2.3}, "O 2p": {"electrons_per_atom": 5.1, "centre_eV": -2.56, "lower_mark_eV": -6.7, "upper_mark_eV": -0.4}}, "shares_within_0.3_eV_of_the_valence_band_top_percent": {"O 2p": 98, "the rest": 1}, "shares_within_0.3_eV_of_the_conduction_band_bottom_percent": {"Sn 5s": 44, "O 2p": 15, "Sn 5p": 1, "P 3p": 1, "the rest": 39}, "shares_of_the_highest_filled_state_percent": {"O 2p": 98, "the rest": 1}, "shares_of_the_lowest_empty_state_percent": {"Sn 5s": 43, "O 2p": 13, "the rest": 43}}, "structure": {"cell": {"a": 8.311, "c": 23.826}, "sites": [["Ba", "3a", 0, 0, 0], ["Sn", "6c", 0, 0, 0.1493], ["Sn", "6c", 0, 0, 0.3469], ["P", "18f", 0.002, 0.2904, 0.2506], ["O", "18f", 0.0224, 0.2112, 0.1953], ["O", "18f", 0.035, 0.8319, 0.0925], ["O", "18f", 0.0827, 0.859, 0.397], ["O", "18f", 0.0913, 0.8575, 0.7026]], "relaxed_in": "r²SCAN", "starting_structure": "a guess, made by putting other elements into another crystal's structure, and relaxing or resizing it with learned potentials"}, "ground_state": {"method": "r²SCAN", "program": "our DFT code", "energy_above_hull_meV_per_atom": 0, "magnetic_order": "none"}, "notes_on_the_results": {"notes": ["The highest energy at which Ba 5p holds most of the states is −9.85 eV, with no empty range between that and the next filled states."]}, "run_times": {"this_property": ["Our DFT code, r²SCAN single point with density of states, 2 runs (35 atoms, 4×4×4 k-mesh, 8×8×8 k-mesh for the density of states): 47 to 56 s each on 16 vCPUs (AMD EPYC).", "Of these, the runs added for the analysis of the shells (methods run: r²SCAN) used 15 vCPU-minutes.", "Of these, the runs added for the analysis of the band edges (methods run: r²SCAN) used 13 vCPU-minutes.", "A calculation may also rest on runs that weren't added for it."]}}